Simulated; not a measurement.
{"reaction": "RhCl(CO)2 + H2O2 → Rh(OOH)(CO)2 + HCl", "what": "Protolysis in the gas: the OOH of H2O2 takes the place of Cl on Rh, and that leaves with its H.", "about": "One reaction of two uncharged molecules in the gas. The first is a precursor for atomic layer or chemical vapour deposition, a fragment of one or the product of its earlier exchanges, and the other a co-reactant, etchant, by-product or radical that it may meet. Such reactions run where doses overlap, and are only analogues of those on a surface. The reaction was listed by rule, so the same pair may react faster in another way, and its molecules may never have been made. Each is taken as a monomer, though some, such as BH3 and many of Al's, dimerise. Formulas show which atoms are joined, and no multiple bonds.", "method": {"program": "PySCF 2.15.1, in Gaussian basis sets with density fitting. Elements beyond Kr have scalar-relativistic core potentials, and lighter ones no relativity.", "search": "The learned potential OrbMol-v2 searched each molecule's shapes, conformers and spins. It sought the path from random guesses with the bonds half made, and by drawing the free molecules together, and followed each saddle down on both sides. Isomers of one complex are taken to interconvert freely.", "structures": "The lowest few forms of each molecule and the lowest path's saddles were relaxed in ωB97X-D3(BJ), in def2-TZVP with def2-SVP on C and H. So were that path's intermediates, and the reactants' complex and the deepest one where the potential binds them by over 34 kJ/mol, in one whole spin. That functional also gave the harmonic vibrations (by finite differences), the dipoles, the Mayer bond orders and the Hirshfeld charges, whose free atoms are spherical, spin-restricted Hartree–Fock ones.", "energies": "Single points on those structures in def2-TZVPD, with no counterpoise correction. ωB97M-V is the main method, and each molecule has the spin that is lowest in it. Open shells are unrestricted, and so is a singlet saddle, pair's complex or molecule with a partly filled d shell, where ωB97X-D3(BJ) finds that lower. Those states were tested for stability only in that functional, from which the others start. The d⁰ molecules of Cr, Ru and Os were tested too, unless a doubt says otherwise, but are taken as open shells only where all four functionals prefer that by 8 kJ/mol or more, since exact exchange favours it. Other singlet molecules are restricted and untested. r²SCAN has no exact exchange, and usually puts barriers too low. Spin–orbit coupling is left out, but for the levels of free O, OH and halogen atoms, which are from separate first-order PBE0 runs in our DFT code.", "CCSD(T)": "On restricted Hartree–Fock orbitals with a frozen core, in def2-TZVPP, plus MP2's change on going to def2-QZVPP. It isn't extrapolated to a complete basis. Transition metals' outer s and p shells, and the d shells of Ga to Br and In to I, are correlated in these valence bases with no counterpoise correction, which overbinds their saddles and complexes (by up to 26 kJ/mol, or 39%, in a few tests in MP2).", "thermal_terms": "Ideal gases at 1 bar, of rigid rotors with unscaled harmonic vibrations, each in one conformer. The entropy of modes under about 100 cm⁻¹ is damped by Grimme's formula. All the methods share these terms.", "rates": "Transition-state theory from the free reactants over each saddle, with Eckart's tunnelling. That is in series with their meeting, as hard spheres 5 Å across, and with the products' parting, by detailed balance with such a meeting (or for a single product, with its falling apart at kT/h). They're forward rates, in the limit of high pressure, with any complex in a steady state. An error of 10 kJ/mol changes one eightfold at 300 °C. The shared entropies' error can be tenfold too, and isn't in the spread."}, "known_errors": ["Against measurements on small molecules, ωB97M-V missed three of our five marks. Its reaction enthalpies are off by 7 kJ/mol on average (8%) in 27 cases with no transition metal, which passed, and by 20 (24%) in 14 with one, which missed. Its 16 rates of abstraction are off threefold on average, which passed. Its 12 other rates are off twentyfold, and their changes between like cases by 106%, which missed. The worst are its only two of transition metals: Ti(NMe2)4 with NH3 is ten million times too slow, for no known reason, and Fe(CO)4 with H2, which changes spin, 20,000 times too fast. Its 20 activation energies are off by 7 kJ/mol (42%), which missed. In that order CCSD(T), which lacks that Ti case, is off by 6%, 16%, elevenfold, eightfold and 21%. Four more cases have no calculated rate. Nearly all the rates are of silanes and germanes, and none is of Mo, W, Ru, Rh or Ir, nor of an exchange between centres, a silylation, an addition to an oxo or a transfer of O.", "In 47 random cases with a rate, most of them small, a separate search from other random starts gave one over ten times higher in 1 (2%), by 300,000 times, and over ten times lower in 2.", "DFT refines only the potential's lowest saddle for a stage, unless that fails. "], "molecules": {"RhCl(CO)2": {"spin": "singlet", "reacting_bonds": ["Rh–Cl 2.24 Å, order 0.84"], "charges_e": ["Rh +0.27"], "dipole_D": 3.4, "symmetry_number": 1}, "H2O2": {"spin": "singlet", "reacting_bonds": ["H–O 0.97 Å, order 0.98"], "dipole_D": 1.85, "symmetry_number": 2}, "Rh(OOH)(CO)2": {"spin": "singlet", "reacting_bonds": ["Rh–O 1.97 Å, order 0.54; summed over that group's 2 donor atoms, 0.87"], "charges_e": ["Rh +0.22"], "dipole_D": 2.19, "symmetry_number": 1}, "HCl": {"spin": "singlet", "reacting_bonds": ["H–Cl 1.28 Å, order 0.99"], "dipole_D": 1.26, "symmetry_number": 1}}, "reaction_enthalpy_at_298_K_kJ_mol": {"ωB97M-V": 17.2, "PW6B95-D3(BJ)": 16.7, "PBE0-D3(BJ)": 20.3, "r²SCAN-D4": 0.3, "CCSD(T)": 7.9, "range": "20.0 kJ/mol, 160% of their mean size", "signs": "too near zero to tell"}, "of_which_zero_point_kJ_mol": -7.5, "reaction_entropy_at_298_K_J_mol_K": -27.6, "ωB97M-V_reaction_free_energy_at_1_bar_kJ_mol": {"100 °C": 27.5, "200 °C": 29.9, "300 °C": 32.3, "400 °C": 34.4}, "paths": [{"whole_spin": "singlet", "tries": 352, "path": "The lowest found. A lower one may exist.", "stages": [{"saddle_between": "the reactants' complex and the products' complex, by descents in DFT", "imaginary_mode_cm-1": "74i", "enthalpy_over_the_free_reactants_at_298_K_kJ_mol": {"ωB97M-V": 10.9, "PW6B95-D3(BJ)": 13.2, "PBE0-D3(BJ)": 15.3, "r²SCAN-D4": -8.0, "CCSD(T)": 8.3, "range": "23.3 kJ/mol, 209% of their mean size", "signs": "differ"}, "of_which_zero_point_kJ_mol": -3.8, "entropy_at_298_K_J_mol_K": -170.4, "parting": ["Rh–Cl 2.80 Å, order 0.26", "H–O 1.94 Å, order 0.06"], "forming": ["Rh–O 1.99 Å, order 0.51; summed over that group's 2 donor atoms, 0.73", "H–Cl 1.31 Å, order 0.89"], "charge_on_the_first_reactants_atoms_e": 0.11, "structure_Å": "Rh 0.00 0.00 0.00; C 1.57 -0.86 0.58; O 2.51 -1.40 0.92; C 0.05 1.13 1.46; O 0.08 1.83 2.35; Cl -1.52 -2.23 -0.73; O -0.90 0.41 -2.13; H -0.59 1.28 -2.44; O -1.60 0.75 -0.91; H -2.15 -1.10 -0.89"}], "lowest_complexes_found": [{"what": "the reactants' complex", "enthalpy_over_the_free_reactants_at_298_K_kJ_mol": {"ωB97M-V": -108.2, "PW6B95-D3(BJ)": -100.0, "PBE0-D3(BJ)": -102.6, "r²SCAN-D4": -109.3, "range": "9.3 kJ/mol, 9% of their mean size", "signs": "agree"}, "entropy_at_298_K_J_mol_K": -166.5, "parting": ["Rh–Cl 2.32 Å, order 0.69", "H–O 0.99 Å, order 0.90"], "forming": ["Rh–O 2.17 Å, order 0.29; summed over that group's 2 donor atoms, 0.32", "H–Cl 2.13 Å, order 0.13"], "charge_on_the_first_reactants_atoms_e": -0.1}]}], "rates": {"°C": [100, 200, 300, 400], "log10_rate_constant_cm3_per_molecule_and_s": {"ωB97M-V": [-16.9, -16.4, -16.0, -15.7], "PW6B95-D3(BJ)": [-17.2, -16.6, -16.2, -15.9], "PBE0-D3(BJ)": [-17.5, -16.9, -16.4, -16.1], "r²SCAN-D4": [-14.2, -14.3, -14.3, -14.3], "CCSD(T)": [-16.5, -16.1, -15.8, -15.5], "range": [3.3, 2.6, 2.1, 1.8]}, "ωB97M-V_log10_chance_per_collision": [-7.5, -7.0, -6.7, -6.5], "ωB97M-V_limited_at_300_°C_by": "a saddle", "ωB97M-V_tunnelling_factor_at_the_highest_saddle": [1.0, 1.0, 1.0, 1.0]}, "run_times": ["search over shapes, conformers and spins, with the learned potential OrbMol-v2, 4 runs (2 to 8 atoms): 10 to 38 s each on 4 vCPUs (AMD EPYC, Intel Xeon).", "ωB97X-D3(BJ) relaxations and vibrations, and single points in four functionals, in PySCF, 2 runs (6 to 8 atoms): 1,873 to 2,704 s each on 16 vCPUs (AMD EPYC).", "ωB97X-D3(BJ) relaxations and vibrations, and single points in four functionals, in PySCF, 2 runs (2 to 4 atoms): 8 to 23 s each on 4 vCPUs (AMD EPYC).", "search for a reaction's path, with the learned potential OrbMol-v2, 3 runs (10 atoms): 281 to 436 s each on 16 vCPUs (AMD EPYC).", "ωB97X-D3(BJ) saddle search and vibrations, and single points in four functionals, in PySCF (10 atoms): 1,965 s on 8 vCPUs (Intel Xeon).", "ωB97X-D3(BJ) relaxation of a complex, its vibrations, and single points in four functionals, in PySCF (10 atoms): 856 s on 8 vCPUs (Intel Xeon).", "CCSD(T) in a triple-zeta basis, and MP2 in that and a quadruple-zeta one, in PySCF, 2 runs (8 to 10 atoms): 1,123 to 2,036 s each on 16 vCPUs (AMD EPYC).", "CCSD(T) in a triple-zeta basis, and MP2 in that and a quadruple-zeta one, in PySCF (6 atoms): 564 s on 8 vCPUs (AMD EPYC).", "CCSD(T) in a triple-zeta basis, and MP2 in that and a quadruple-zeta one, in PySCF, 2 runs (2 to 4 atoms): 4 to 10 s each on 4 vCPUs (AMD EPYC)."]}